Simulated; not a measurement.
{"series": "Wet etching by HF₂⁻, with no further water molecules: Si–OSiH₃, with OH or F on the centre", "what_changes": "the number of F groups on the centre", "about": "These values are gathered from the members' own records, and the series may have further members that aren't given here. A pair of members is compared in the methods that have both. The methods disagree on it if two put it in opposite orders, each by more than any stated margin, and it's otherwise too close to tell if one is within that margin. Signs are counted likewise. A percentage is null where the mean size is within the margin. Agreement between methods doesn't show that they're right.", "quantities": [{"quantity": "the free-energy barrier at 25 °C, in kJ/mol, as the largest rise from the separate reactants, their complex or an intermediate", "methods_and_checks": ["Each cluster is a free molecule, whose name gives the bond that breaks after a dash, or as atoms 1 and 2 of its SMILES, and one step's rate isn't a film's etch rate. The functionals' values are def2-TZVPD single points by PySCF 2.15.1, in SMD water unless another continuum is named, on B3LYP-D4's structures, which a learned potential proposed, and with B3LYP-D4's vibrations. Any CCSD(T) is Psi4 1.11's DLPNO, with MP2's correction to the basis limit and ωB97M-V's solvation. The separate reactants are the cluster alone, and the etchant with its waters, each at 1 mol/L but for water, which is pure. Every method's barrier is along the path whose top is the lowest found by ωB97M-V, though it may start from a minimum beside that path, and every method's highest free energy is on that same path, which needn't be the lowest by the other methods. These calculations missed their check against measurements. ωB97M-V's barriers are 13 kJ/mol (17%) off on average for molecules in water, and order 49 of 53 clearly different pairs rightly, but its differences are about as far off as the measured ones are large. Against films' etch rates it's 27 kJ/mol (30%) off for Si, Ge and their compounds, and 44 (54%) too low for metals' oxides. It orders only 24 of 35 clear pairs of films rightly, and wrongly makes nitride faster than silica in dilute HF, and Ge slower than Si in H₂O₂.", "The continuum alone hydrates a small ion too weakly, so with few waters the separate reactants lie too high, by tens of kJ/mol where there are none, and the levels above them are too low. The barrier can still be much higher, with so little water to carry a proton or hydrate the group that leaves."], "members": [{"member": "Si(OH)₃–OSiH₃", "note": "Associative.", "ωB97M-V": 35.7, "PBE0-D3(BJ)": 40.8, "r²SCAN-D4": 37.3, "LC-ωPBE-D3(BJ)": 39.3, "CCSD(T)": 35.8, "ωB97M-V in C-PCM": 38.4}, {"member": "Si(OH)₂F–OSiH₃", "note": "Associative.", "ωB97M-V": 34.0, "PBE0-D3(BJ)": 41.0, "r²SCAN-D4": 34.7, "LC-ωPBE-D3(BJ)": 38.7, "CCSD(T)": 36.7, "ωB97M-V in C-PCM": 36.6}, {"member": "Si(OH)F₂–OSiH₃", "note": "Associative.", "ωB97M-V": 47.0, "PBE0-D3(BJ)": 44.7, "r²SCAN-D4": 40.5, "LC-ωPBE-D3(BJ)": 48.9, "CCSD(T)": 49.8, "ωB97M-V in C-PCM": 47.5}, {"member": "SiF₃–OSiH₃", "note": "Associative.", "ωB97M-V": 60.7, "PBE0-D3(BJ)": 62.0, "r²SCAN-D4": 55.0, "LC-ωPBE-D3(BJ)": 60.0, "CCSD(T)": 70.4, "ωB97M-V in C-PCM": 62.4}], "agreement": {"margin": 4.0, "all methods": {"on_each_member's_sign": {"agree": 4, "disagree": 0}, "on_each_pair's_order": {"agree": 3, "disagree": 0, "too_close_to_tell": 3}}, "PBE0-D3(BJ) against ωB97M-V": {"on_each_member's_sign": {"agree": 4, "disagree": 0}, "on_each_pair's_order": {"agree": 3, "disagree": 0, "too_close_to_tell": 3}, "mean_difference": 2.77, "mean_absolute_difference_as_percent_of_the_mean_size": 8.9, "mean_absolute_difference_in_changes_between_members_as_percent_of_their_mean_size": 34.7}, "r²SCAN-D4 against ωB97M-V": {"on_each_member's_sign": {"agree": 4, "disagree": 0}, "on_each_pair's_order": {"agree": 4, "disagree": 0, "too_close_to_tell": 2}, "mean_difference": -2.48, "mean_absolute_difference_as_percent_of_the_mean_size": 8.2, "mean_absolute_difference_in_changes_between_members_as_percent_of_their_mean_size": 33.6}, "LC-ωPBE-D3(BJ) against ωB97M-V": {"on_each_member's_sign": {"agree": 4, "disagree": 0}, "on_each_pair's_order": {"agree": 5, "disagree": 0, "too_close_to_tell": 1}, "mean_difference": 2.37, "mean_absolute_difference_as_percent_of_the_mean_size": 6.1, "mean_absolute_difference_in_changes_between_members_as_percent_of_their_mean_size": 19.6}, "CCSD(T) against ωB97M-V": {"on_each_member's_sign": {"agree": 4, "disagree": 0}, "on_each_pair's_order": {"agree": 5, "disagree": 0, "too_close_to_tell": 1}, "mean_difference": 3.82, "mean_absolute_difference_as_percent_of_the_mean_size": 8.6, "mean_absolute_difference_in_changes_between_members_as_percent_of_their_mean_size": 31.6}, "ωB97M-V in C-PCM against ωB97M-V": {"on_each_member's_sign": {"agree": 4, "disagree": 0}, "on_each_pair's_order": {"agree": 5, "disagree": 0, "too_close_to_tell": 1}, "mean_difference": 1.87, "mean_absolute_difference_as_percent_of_the_mean_size": 4.2, "mean_absolute_difference_in_changes_between_members_as_percent_of_their_mean_size": 8.2}}}, {"quantity": "the path's highest free energy above the separate reactants at 25 °C, in kJ/mol", "methods_and_checks": ["Each cluster is a free molecule, whose name gives the bond that breaks after a dash, or as atoms 1 and 2 of its SMILES, and one step's rate isn't a film's etch rate. The functionals' values are def2-TZVPD single points by PySCF 2.15.1, in SMD water unless another continuum is named, on B3LYP-D4's structures, which a learned potential proposed, and with B3LYP-D4's vibrations. Any CCSD(T) is Psi4 1.11's DLPNO, with MP2's correction to the basis limit and ωB97M-V's solvation. The separate reactants are the cluster alone, and the etchant with its waters, each at 1 mol/L but for water, which is pure. Every method's barrier is along the path whose top is the lowest found by ωB97M-V, though it may start from a minimum beside that path, and every method's highest free energy is on that same path, which needn't be the lowest by the other methods. These calculations missed their check against measurements. ωB97M-V's barriers are 13 kJ/mol (17%) off on average for molecules in water, and order 49 of 53 clearly different pairs rightly, but its differences are about as far off as the measured ones are large. Against films' etch rates it's 27 kJ/mol (30%) off for Si, Ge and their compounds, and 44 (54%) too low for metals' oxides. It orders only 24 of 35 clear pairs of films rightly, and wrongly makes nitride faster than silica in dilute HF, and Ge slower than Si in H₂O₂.", "The continuum alone hydrates a small ion too weakly, so with few waters the separate reactants lie too high, by tens of kJ/mol where there are none, and the levels above them are too low. The barrier can still be much higher, with so little water to carry a proton or hydrate the group that leaves."], "members": [{"member": "Si(OH)₃–OSiH₃", "ωB97M-V": 28.0, "PBE0-D3(BJ)": 31.7, "r²SCAN-D4": 22.1, "LC-ωPBE-D3(BJ)": 37.2, "CCSD(T)": 28.8, "ωB97M-V in C-PCM": 31.1}, {"member": "Si(OH)₂F–OSiH₃", "ωB97M-V": 23.4, "PBE0-D3(BJ)": 28.1, "r²SCAN-D4": 15.6, "LC-ωPBE-D3(BJ)": 33.2, "CCSD(T)": 25.0, "ωB97M-V in C-PCM": 25.6}, {"member": "Si(OH)F₂–OSiH₃", "ωB97M-V": 22.9, "PBE0-D3(BJ)": 27.9, "r²SCAN-D4": 15.3, "LC-ωPBE-D3(BJ)": 33.6, "CCSD(T)": 25.0, "ωB97M-V in C-PCM": 24.4}, {"member": "SiF₃–OSiH₃", "ωB97M-V": 27.2, "PBE0-D3(BJ)": 37.5, "r²SCAN-D4": 21.9, "LC-ωPBE-D3(BJ)": 36.2, "CCSD(T)": 37.2, "ωB97M-V in C-PCM": 31.2}], "agreement": {"margin": 4.0, "all methods": {"on_each_member's_sign": {"agree": 4, "disagree": 0}, "on_each_pair's_order": {"agree": 0, "disagree": 0, "too_close_to_tell": 6}}, "PBE0-D3(BJ) against ωB97M-V": {"on_each_member's_sign": {"agree": 4, "disagree": 0}, "on_each_pair's_order": {"agree": 1, "disagree": 0, "too_close_to_tell": 5}, "mean_difference": 5.93, "mean_absolute_difference_as_percent_of_the_mean_size": 23.3, "mean_absolute_difference_in_changes_between_members_as_percent_of_their_mean_size": null}, "r²SCAN-D4 against ωB97M-V": {"on_each_member's_sign": {"agree": 4, "disagree": 0}, "on_each_pair's_order": {"agree": 3, "disagree": 0, "too_close_to_tell": 3}, "mean_difference": -6.65, "mean_absolute_difference_as_percent_of_the_mean_size": 26.2, "mean_absolute_difference_in_changes_between_members_as_percent_of_their_mean_size": null}, "LC-ωPBE-D3(BJ) against ωB97M-V": {"on_each_member's_sign": {"agree": 4, "disagree": 0}, "on_each_pair's_order": {"agree": 0, "disagree": 0, "too_close_to_tell": 6}, "mean_difference": 9.68, "mean_absolute_difference_as_percent_of_the_mean_size": 38.1, "mean_absolute_difference_in_changes_between_members_as_percent_of_their_mean_size": null}, "CCSD(T) against ωB97M-V": {"on_each_member's_sign": {"agree": 4, "disagree": 0}, "on_each_pair's_order": {"agree": 1, "disagree": 0, "too_close_to_tell": 5}, "mean_difference": 3.63, "mean_absolute_difference_as_percent_of_the_mean_size": 14.3, "mean_absolute_difference_in_changes_between_members_as_percent_of_their_mean_size": null}, "ωB97M-V in C-PCM against ωB97M-V": {"on_each_member's_sign": {"agree": 4, "disagree": 0}, "on_each_pair's_order": {"agree": 3, "disagree": 0, "too_close_to_tell": 3}, "mean_difference": 2.7, "mean_absolute_difference_as_percent_of_the_mean_size": 10.6, "mean_absolute_difference_in_changes_between_members_as_percent_of_their_mean_size": null}}}]}